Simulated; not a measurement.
{"material": "R-3m KBiS₂(10-11) on R-3m Bi₂Te₂S(0001)", "family": "junctions of semiconductors and insulators", "design": {"substrate": "Bi2Te2S", "film": "KBiS2", "fit": 1}, "method": "One abrupt interface between two stoichiometric slabs in vacuum, at 0 K, with the film strained to the substrate. Indices are on the axes of each space group's standard setting. Each crystal was relaxed beforehand in r²SCAN+rVV10 in VASP. The learned potential PET-MAD ranked its faces and endings, and with D3 chose the arrangement, and but for magnetic metals and some other magnets set the film's thinning and inner displacements and each slab's far face, which DFT holds as they are. r²SCAN+rVV10 in our DFT code (PAW, 480 eV, dipole correction) relaxed up to 6 Å on each side of the interface, and the same atoms of each slab alone, for up to three pairs of endings. The values are those of the pair with the highest work of separation less the cost of its two cuts, which is the potential's less what the bare slabs gain in DFT. Band edges are those of the unstrained bulk crystals in HSE06, plus any spin–orbit shift, lined up by the atoms' potentials in each slab's middle, and followed to the interface along any field there. The spin–orbit shifts of Bi₂Te₂S and KBiS₂ are HSE06's own, on that build. They're how far the whole zone's edges move, against the mean potential, when the coupling is turned on.", "check_against_measurements": {"summary": "The valence offsets were compared with published measurements on 103 pairs, whatever face was measured, and the conduction offsets on 40, many of them derived from measured gaps. They were 0.91 and 0.93 eV off (root mean square). Half of the valence offsets were within 0.38 eV, but 19 missed by over 1 eV, and the worst by 3.9 eV. Sorted afterwards, those with a face that is said to be made neutral by a partly filled plane, or with a warning of a field, did no better than predicting no change, and those with a gap of over 6 eV were about 1.2 eV off. The work and the dipole are unchecked. About a fifth of the library was added after this comparison: most of its magnets, ordered alloys and semimetals, every crystal of over 24 atoms, and those with Pr, Nd or a noble gas.", "properties": {"valence offset": {"bar": "missed, with a mean error in a change of 0.92 eV, against a bar of 0.35 and 1.76 for predicting no change", "least_change_taken_as_resolved": "0.95 eV"}, "conduction offset": {"bar": "missed, with a mean error in a change of 0.70 eV, against a bar of 0.35 and 1.42 for predicting no change", "least_change_taken_as_resolved": "0.95 eV"}}}, "known_limit": "Our DFT code often warns that a k-mesh, which is shifted off Γ, lacks the crystal's symmetry. For 107 bulk crystals with that warning, the HSE06 gaps were within 0.1 eV of VASP's. Its effect on the slabs is untested.", "warnings": ["Nothing tests how far the two crystals would react in time, or whether this interface could be grown. Other faces, endings or oxygen contents can give very different values."], "caution": "Some of these results are doubtful; see the notes after them.", "substrate": {"formula": "Bi2Te2S", "space_group": "R-3m", "lattice_lengths_A": [4.259, 4.259, 30.581], "face": "(0001)", "cells_in_the_ending": 1, "outer_planes_before_relaxing": "Te, Bi at 1.8 Å", "on_the_relaxed_bare_face": "each element's outermost atom lies at a depth of 0.0 Å for Te, 1.8 Å for Bi and 3.5 Å for S", "hse06_gap_eV": 0.14, "r2scan_rvv10_gap_without_spin_orbit_coupling_eV": 0.61, "spin_orbit_coupling_included": true, "bare_ionisation_energy_eV": 5.33, "bare_electron_affinity_eV": 5.2}, "film": {"formula": "KBiS2", "space_group": "R-3m", "lattice_lengths_A": [4.108, 4.108, 22.064], "face": "(10-11)", "cells_in_the_ending": 2, "outer_planes_before_relaxing": "Bi, S₂ at 0.9 Å, K₂ at 1.8 Å, S₂ at 2.6 Å", "on_the_relaxed_bare_face": "each element's outermost atom lies at a depth of 0.0 Å for Bi, 0.6 Å for S and 1.2 Å for K", "note": "The lattice lengths are the unstrained crystal's, and the bare levels the strained film's.", "hse06_gap_eV": 1.55, "r2scan_rvv10_gap_without_spin_orbit_coupling_eV": 1.78, "spin_orbit_coupling_included": true, "bare_ionisation_energy_eV": 5.02, "bare_electron_affinity_eV": 3.48}, "fit": "4 cells of KBiS₂(10-11) on 8 of Bi₂Te₂S(0001), with [1-210] along [1-210], in 125.7 Å² and 216 atoms; the film is strained by +3.7% and −1.0% in the plane and −0.5% along its normal", "values": {"valence_offset_eV": null, "conduction_offset_eV": null, "work_of_separation_J_per_m2": 0.2, "shortest_distance_across_A": 3.48, "interface_dipole_eV": null, "alignment": null}, "standard_errors": {}, "definitions": {"valence_offset_eV": "The film's valence edge less the substrate's.", "conduction_offset_eV": "The film's conduction edge less the substrate's.", "work_of_separation_J_per_m2": "The energy to part the interface into two relaxed slabs, with the film still strained.", "shortest_distance_across_A": "The shortest distance between an atom of the substrate and one of the film.", "interface_dipole_eV": "How far joining raises the film's levels against the substrate's, from where a common vacuum level puts them."}, "search": ["the learned potential PET-MAD, with D3's dispersion, relaxed 32 placings, and has a work of separation of 0.28 J/m² for this one", "Bi₂Te₂S ends, before relaxing and in one cell of its face, in Te, Bi at 1.8 Å", "KBiS₂(10-11) is made neutral by a partly filled outer plane, and ends, before relaxing and in 2 cells of its face, in Bi, S₂ at 0.9 Å, K₂ at 1.8 Å, S₂ at 2.6 Å"], "other_endings": [], "bonding": "shortest distance across 3.48 Å (Bi–Te, the film's atom first); contacts within 1.17 times their covalent radii and 0.7 Å of both atoms' shortest: none", "structure": {"cell_A": [[-8.518, 0.0, 0.0], [4.259, -14.754, 0.0], [0.0, 0.0, 64.0]], "symbols": "Te Bi S Bi Te Te Bi S Bi Te Te Bi S Bi Te Te Bi S Bi Te Te Bi S Bi Te Te Bi S Bi Te Te Bi S Bi Te Te Bi S Bi Te Te Bi S Bi Te Te Bi S Bi Te Te Bi S Bi Te Te Bi S Bi Te Te Bi S Bi Te Te Bi S Bi Te Te Bi S Bi Te Te Bi S Bi Te Te Bi S Bi Te Te Bi S Bi Te Te Bi S Bi Te Te Bi S Bi Te Te Bi S Bi Te Te Bi S Bi Te Te Bi S Bi Te Te Bi S Bi Te Bi S S K K S S Bi Bi S S K K S S Bi Bi S S K K S S Bi Bi S S K K S S Bi Bi S S K K S S Bi Bi S S K K S S Bi Bi S S K K S S Bi Bi S S K K S S Bi Bi S S K K S S Bi Bi S S K K S S Bi Bi S S K K S S Bi Bi S S K K S S Bi", "substrate_atoms": 120, "positions_from_the_learned_potential_A": [[0.01, -7.37, 6.81], [0.01, -9.83, 8.58], [-2.12, -8.6, 10.32], [-0.0, -7.38, 12.05], [0.0, -9.84, 13.83], [-2.13, -8.61, 17.0], [-2.13, -11.07, 18.78], [0.0, -9.84, 20.51], [-2.13, -8.61, 22.24], [-2.13, -11.07, 24.02], [-0.0, -9.84, 27.2], [-2.13, -8.61, 28.98], [-2.11, -11.07, 30.71], [0.02, -9.81, 32.42], [-2.13, -8.57, 34.15], [-2.12, -3.69, 6.81], [-2.12, -6.14, 8.58], [-4.25, -4.92, 10.32], [-2.13, -3.69, 12.05], [-2.13, -6.15, 13.83], [-4.26, -4.92, 17.0], [-4.26, -7.38, 18.78], [-2.13, -6.15, 20.51], [-4.26, -4.92, 22.24], [-4.26, -7.38, 24.02], [-2.13, -6.15, 27.2], [-4.26, -4.92, 28.98], [-4.28, -7.39, 30.72], [-2.17, -6.12, 32.39], [-4.28, -4.92, 34.26], [0.01, -14.75, 6.81], [-4.25, -2.45, 8.58], [-6.38, -1.23, 10.32], [-4.26, -0.0, 12.05], [-4.26, -2.46, 13.83], [-6.39, -1.23, 17.0], [-6.39, -3.69, 18.78], [-4.26, -2.46, 20.51], [-6.39, -1.23, 22.24], [-6.39, -3.69, 24.02], [-4.26, -2.46, 27.2], [-6.39, -1.23, 28.98], [-6.41, -3.68, 30.72], [-4.25, -2.45, 32.43], [-6.4, -1.18, 34.15], [-4.25, -7.37, 6.81], [-4.25, -9.83, 8.58], [2.13, -8.6, 10.32], [-4.26, -7.38, 12.05], [-4.26, -9.84, 13.83], [2.13, -8.61, 17.0], [2.13, -11.07, 18.78], [-4.26, -9.84, 20.51], [2.13, -8.61, 22.24], [2.13, -11.07, 24.02], [-4.26, -9.84, 27.2], [2.13, -8.61, 28.98], [2.15, -11.06, 30.71], [-4.31, -9.85, 32.44], [2.15, -8.61, 34.24], [-6.38, -3.69, 6.81], [-6.38, -6.14, 8.58], [0.0, -4.92, 10.32], [-6.39, -3.69, 12.05], [-6.39, -6.15, 13.83], [-0.0, -4.92, 17.0], [0.0, -7.38, 18.78], [-6.39, -6.15, 20.51], [-0.0, -4.92, 22.24], [0.0, -7.38, 24.02], [-6.39, -6.15, 27.2], [0.0, -4.92, 28.98], [-0.02, -7.39, 30.73], [-6.38, -6.16, 32.47], [-0.04, -4.96, 34.22], [-4.25, -14.75, 6.81], [0.01, -2.45, 8.58], [-2.12, -1.23, 10.32], [-0.0, -0.0, 12.05], [0.0, -2.46, 13.83], [-2.13, -1.23, 17.0], [-2.13, -3.69, 18.78], [-0.0, -2.46, 20.51], [-2.13, -1.23, 22.24], [-2.13, -3.69, 24.02], [-0.0, -2.46, 27.2], [-2.13, -1.23, 28.98], [-2.15, -3.69, 30.71], [-0.01, -2.46, 32.44], [-2.15, -1.24, 34.24], [2.14, -11.06, 6.81], [2.13, -13.52, 8.58], [0.0, -12.29, 10.32], [2.13, -11.07, 12.05], [2.13, -13.52, 13.83], [-0.0, -12.3, 17.0], [0.0, -14.75, 18.78], [2.13, -13.52, 20.51], [-0.0, -12.3, 22.24], [0.0, -14.75, 24.02], [2.13, -13.52, 27.2], [0.0, -12.3, 28.98], [-4.25, -0.01, 30.72], [2.15, -13.58, 32.44], [0.04, -12.34, 34.19], [-2.12, -11.06, 6.81], [-2.12, -13.52, 8.58], [-4.25, -12.29, 10.32], [-2.13, -11.07, 12.05], [-2.13, -13.52, 13.83], [-4.26, -12.3, 17.0], [-4.26, -14.75, 18.78], [-2.13, -13.52, 20.51], [-4.26, -12.3, 22.24], [-4.26, -14.75, 24.02], [-2.13, -13.52, 27.2], [-4.26, -12.3, 28.98], [-8.5, -0.02, 30.72], [-2.16, -13.47, 32.4], [-4.25, -12.3, 34.26], [-7.42, -0.63, 57.19], [-5.4, -1.99, 56.57], [-0.83, -2.09, 56.53], [-3.19, -4.15, 56.03], [1.23, -4.3, 55.71], [-1.05, -6.45, 55.11], [-5.19, -6.46, 54.86], [-5.14, -0.8, 54.02], [-1.12, -0.75, 54.04], [-3.14, -2.52, 53.21], [-7.32, -2.49, 53.07], [-0.96, -4.73, 52.32], [-5.24, -4.74, 52.26], [1.16, -6.97, 51.44], [-3.1, -6.97, 51.44], [-3.1, -1.32, 50.53], [-7.36, -1.32, 50.53], [-0.97, -3.03, 49.63], [-5.23, -3.03, 49.63], [1.16, -5.28, 48.79], [-3.1, -5.28, 48.79], [-3.1, -0.16, 47.94], [-7.36, -0.16, 47.94], [-0.97, -1.88, 47.04], [-5.23, -1.88, 47.04], [-7.36, -3.6, 46.14], [-3.1, -3.6, 46.14], [-5.23, -5.84, 45.29], [-0.97, -5.84, 45.29], [-0.97, -0.72, 44.45], [-5.23, -0.72, 44.45], [-7.36, -2.44, 43.54], [-3.1, -2.44, 43.54], [-5.23, -4.16, 42.65], [-0.97, -4.16, 42.65], [-3.08, -6.38, 41.74], [1.14, -6.38, 41.7], [-7.45, -1.23, 41.04], [-3.02, -1.21, 40.91], [-4.98, -2.97, 40.04], [-0.95, -2.88, 40.08], [-3.15, -4.62, 39.16], [1.26, -4.61, 39.02], [-3.15, -14.0, 38.06], [1.32, -14.15, 37.74], [-5.25, -1.51, 37.7], [-0.72, -1.71, 37.54], [-7.15, -3.01, 36.95], [-1.03, -8.01, 57.19], [0.99, -9.36, 56.57], [-2.96, -9.47, 56.53], [3.19, -11.52, 56.03], [-0.9, -11.68, 55.71], [-3.18, -13.82, 55.11], [1.2, -13.84, 54.86], [1.25, -8.18, 54.02], [-3.25, -8.13, 54.04], [-5.27, -9.89, 53.21], [-0.93, -9.87, 53.07], [-3.09, -12.11, 52.32], [1.15, -12.12, 52.26], [-0.97, -14.35, 51.44], [3.29, -14.35, 51.44], [-5.23, -8.69, 50.53], [-0.97, -8.69, 50.53], [-3.1, -10.41, 49.63], [1.16, -10.41, 49.63], [-0.97, -12.66, 48.79], [3.29, -12.66, 48.79], [-5.23, -7.53, 47.94], [-0.97, -7.53, 47.94], [-3.1, -9.25, 47.04], [1.16, -9.25, 47.04], [-0.97, -10.97, 46.14], [-5.23, -10.97, 46.14], [1.16, -13.22, 45.29], [-3.1, -13.22, 45.29], [-3.1, -8.09, 44.45], [1.16, -8.09, 44.45], [-0.97, -9.81, 43.54], [-5.23, -9.81, 43.54], [1.16, -11.53, 42.65], [-3.1, -11.53, 42.65], [3.29, -13.71, 41.77], [-0.98, -13.77, 41.67], [-0.99, -8.63, 41.05], [-5.23, -8.59, 40.92], [1.24, -10.31, 40.05], [-3.26, -10.29, 40.06], [3.24, -11.97, 39.17], [-0.91, -11.99, 38.97], [-1.07, -6.51, 37.93], [-5.19, -6.78, 37.82], [0.94, -8.9, 37.65], [-3.04, -8.95, 37.68], [-1.02, -10.32, 36.96]], "relaxed_positions_A": [[0.01, -7.37, 6.81], [0.01, -9.83, 8.58], [-2.12, -8.6, 10.32], [0.0, -7.38, 12.05], [0.0, -9.84, 13.83], [-2.13, -8.61, 17.0], [-2.13, -11.07, 18.78], [0.0, -9.84, 20.51], [-2.13, -8.61, 22.24], [-2.13, -11.07, 24.02], [0.0, -9.84, 27.2], [-2.13, -8.61, 28.98], [-2.1, -11.05, 30.7], [0.01, -9.8, 32.42], [-2.13, -8.56, 34.17], [-2.12, -3.69, 6.81], [-2.12, -6.14, 8.58], [-4.25, -4.92, 10.32], [-2.13, -3.69, 12.05], [-2.13, -6.15, 13.83], [-4.26, -4.92, 17.0], [-4.26, -7.38, 18.78], [-2.13, -6.15, 20.51], [-4.26, -4.92, 22.24], [-4.26, -7.38, 24.02], [-2.13, -6.15, 27.2], [-4.26, -4.92, 28.98], [-4.28, -7.38, 30.71], [-2.15, -6.13, 32.39], [-4.26, -4.9, 34.23], [0.01, -14.75, 6.81], [-4.25, -2.45, 8.58], [-6.38, -1.23, 10.32], [-4.26, 0.0, 12.05], [-4.26, -2.46, 13.83], [-6.39, -1.23, 17.0], [-6.39, -3.69, 18.78], [-4.26, -2.46, 20.51], [-6.39, -1.23, 22.24], [-6.39, -3.69, 24.02], [-4.26, -2.46, 27.2], [-6.39, -1.23, 28.98], [-6.41, -3.68, 30.7], [-4.25, -2.44, 32.44], [-6.4, -1.17, 34.17], [-4.25, -7.37, 6.81], [-4.25, -9.83, 8.58], [2.13, -8.6, 10.32], [-4.26, -7.38, 12.05], [-4.26, -9.84, 13.83], [2.13, -8.61, 17.0], [2.13, -11.07, 18.78], [-4.26, -9.84, 20.51], [2.13, -8.61, 22.24], [2.13, -11.07, 24.02], [-4.26, -9.84, 27.2], [2.13, -8.61, 28.98], [2.15, -11.06, 30.69], [-4.3, -9.83, 32.44], [2.14, -8.61, 34.25], [-6.38, -3.69, 6.81], [-6.38, -6.14, 8.58], [0.0, -4.92, 10.32], [-6.39, -3.69, 12.05], [-6.39, -6.15, 13.83], [0.0, -4.92, 17.0], [0.0, -7.38, 18.78], [-6.39, -6.15, 20.51], [0.0, -4.92, 22.24], [0.0, -7.38, 24.02], [-6.39, -6.15, 27.2], [0.0, -4.92, 28.98], [-0.01, -7.38, 30.72], [-6.37, -6.17, 32.46], [-0.04, -4.95, 34.19], [-4.25, -14.75, 6.81], [0.01, -2.45, 8.58], [-2.12, -1.23, 10.32], [0.0, 0.0, 12.05], [0.0, -2.46, 13.83], [-2.13, -1.23, 17.0], [-2.13, -3.69, 18.78], [0.0, -2.46, 20.51], [-2.13, -1.23, 22.24], [-2.13, -3.69, 24.02], [0.0, -2.46, 27.2], [-2.13, -1.23, 28.98], [-2.16, -3.68, 30.7], [0.01, -2.45, 32.44], [-2.14, -1.23, 34.24], [2.14, -11.06, 6.81], [2.13, -13.52, 8.58], [0.0, -12.29, 10.32], [2.13, -11.07, 12.05], [2.13, -13.52, 13.83], [0.0, -12.3, 17.0], [0.0, -14.75, 18.78], [2.13, -13.52, 20.51], [0.0, -12.3, 22.24], [0.0, -14.75, 24.02], [2.13, -13.52, 27.2], [0.0, -12.3, 28.98], [-4.25, -0.0, 30.71], [2.15, -13.58, 32.42], [0.04, -12.33, 34.16], [-2.12, -11.06, 6.81], [-2.12, -13.52, 8.58], [-4.25, -12.29, 10.32], [-2.13, -11.07, 12.05], [-2.13, -13.52, 13.83], [-4.26, -12.3, 17.0], [-4.26, -14.75, 18.78], [-2.13, -13.52, 20.51], [-4.26, -12.3, 22.24], [-4.26, -14.75, 24.02], [-2.13, -13.52, 27.2], [-4.26, -12.3, 28.98], [-8.5, -0.01, 30.7], [-2.15, -13.49, 32.39], [-4.25, -12.29, 34.23], [-7.42, -0.56, 57.21], [-5.4, -1.92, 56.59], [-0.83, -2.03, 56.55], [-3.2, -4.08, 56.04], [1.23, -4.23, 55.73], [-1.06, -6.38, 55.13], [-5.19, -6.4, 54.88], [-5.14, -0.73, 54.04], [-1.12, -0.69, 54.06], [-3.14, -2.45, 53.23], [-7.32, -2.42, 53.09], [-0.96, -4.66, 52.34], [-5.24, -4.68, 52.28], [1.16, -6.91, 51.45], [-3.1, -6.91, 51.45], [-3.1, -1.25, 50.55], [-7.36, -1.25, 50.55], [-0.97, -2.97, 49.65], [-5.23, -2.97, 49.65], [1.16, -5.22, 48.81], [-3.1, -5.22, 48.81], [-3.1, -0.09, 47.96], [-7.36, -0.09, 47.96], [-0.97, -1.81, 47.06], [-5.23, -1.81, 47.06], [-7.36, -3.53, 46.16], [-3.1, -3.53, 46.16], [-5.23, -5.78, 45.31], [-0.97, -5.78, 45.31], [-0.97, -0.65, 44.47], [-5.23, -0.65, 44.47], [-7.36, -2.37, 43.56], [-3.1, -2.37, 43.56], [-5.23, -4.09, 42.67], [-0.97, -4.09, 42.67], [-3.1, -6.33, 41.81], [1.14, -6.34, 41.78], [-7.45, -1.19, 41.03], [-3.02, -1.17, 40.89], [-4.99, -2.95, 40.07], [-0.98, -2.85, 40.12], [-3.15, -4.6, 39.22], [1.27, -4.61, 39.07], [-3.15, -14.12, 38.31], [1.31, -14.22, 38.02], [-5.26, -1.55, 37.65], [-0.73, -1.72, 37.51], [-7.17, -3.06, 36.98], [-1.03, -7.94, 57.21], [0.99, -9.3, 56.59], [-2.96, -9.4, 56.55], [3.19, -11.46, 56.04], [-0.9, -11.61, 55.73], [-3.18, -13.76, 55.13], [1.2, -13.77, 54.88], [1.25, -8.11, 54.04], [-3.25, -8.06, 54.06], [-5.27, -9.83, 53.23], [-0.93, -9.8, 53.09], [-3.09, -12.04, 52.34], [1.15, -12.05, 52.28], [-0.97, -14.28, 51.45], [3.29, -14.28, 51.45], [-5.23, -8.63, 50.55], [-0.97, -8.63, 50.55], [-3.1, -10.35, 49.65], [1.16, -10.35, 49.65], [-0.97, -12.59, 48.81], [3.29, -12.59, 48.81], [-5.23, -7.47, 47.96], [-0.97, -7.47, 47.96], [-3.1, -9.19, 47.06], [1.16, -9.19, 47.06], [-0.97, -10.91, 46.16], [-5.23, -10.91, 46.16], [1.16, -13.16, 45.31], [-3.1, -13.16, 45.31], [-3.1, -8.03, 44.47], [1.16, -8.03, 44.47], [-0.97, -9.75, 43.56], [-5.23, -9.75, 43.56], [1.16, -11.47, 42.67], [-3.1, -11.47, 42.67], [3.29, -13.68, 41.83], [-0.99, -13.73, 41.75], [-0.99, -8.58, 41.03], [-5.23, -8.55, 40.9], [1.26, -10.3, 40.09], [-3.25, -10.27, 40.11], [3.25, -11.95, 39.23], [-0.92, -11.99, 39.04], [-1.06, -6.69, 38.3], [-5.2, -6.84, 38.06], [0.95, -8.96, 37.59], [-3.05, -9.01, 37.63], [-1.03, -10.4, 36.99]], "largest_force_eV_per_A": 0.04}, "notes_on_the_results": {"warnings": ["Spin–orbit coupling may close or invert Bi₂Te₂S's gap, so its edges may be out by a few tenths of an eV.", "KBiS₂'s bare levels, and so the dipole, are those of its partly filled plane, and may be far from a real surface's. So may the line-up, where the crystals hardly bond.", "The comparison with measurements had no search of the whole zone, and took every spin–orbit shift from r²SCAN, so it doesn't test how the edges of Bi₂Te₂S and KBiS₂ are found here."], "why_null": "Values of valence_offset_eV, conduction_offset_eV, interface_dipole_eV and alignment that aren't known to be sound are left out."}, "run_times": ["structure search with the learned potential PET-MAD and D3 (216 atoms): 310 s on 16 vCPUs (AMD EPYC).", "r²SCAN+rVV10 potentials and edges of a bulk crystal in our DFT code, 2 runs (4 to 5 atoms): 5 to 14 s each on 16 vCPUs (AMD EPYC).", "HSE06 band edges of a bulk crystal in our DFT code, 2 runs (4 to 5 atoms): 7 to 16 s each on 16 vCPUs (AMD EPYC).", "r²SCAN+rVV10 relaxation of a slab in our DFT code, 3 runs (96 to 216 atoms): 122 to 1,307 s each on 16 vCPUs (AMD EPYC).", "r²SCAN+rVV10 single point of a slab in our DFT code (216 atoms): 343 s on 60 vCPUs (AMD EPYC).", "r²SCAN+rVV10 single point of a slab in our DFT code, 2 runs (96 to 120 atoms): 107 to 249 s each on 16 vCPUs (AMD EPYC).", "HSE06 band edges of Bi₂Te₂S, at listed points and over the zone, in our DFT code (5 atoms): 21 s on 16 vCPUs (Intel Xeon).", "HSE06 band edges of Bi₂Te₂S over the zone, without and with spin–orbit coupling, each started from r²SCAN, in our DFT code (5 atoms): 418 s on 16 vCPUs (Intel Xeon).", "HSE06 band edges of KBiS₂, at listed points and over the zone, in our DFT code (4 atoms): 15 s on 16 vCPUs (AMD EPYC).", "HSE06 band edges of KBiS₂ over the zone, without and with spin–orbit coupling, each started from r²SCAN, in our DFT code (4 atoms): 42 s on 16 vCPUs (Intel Xeon)."]}